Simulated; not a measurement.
{"material": "amorphous Al₃₉Si₃₉La₂₂ oxynitride with 34% N", "family": "silicate, aluminate and oxynitride glasses", "design": {"Al": 39, "Mg": 0, "Sr": 0, "La": 22, "Y": 0, "Sc": 0, "Ta": 0, "Ti": 0, "nitrogen": 34}, "nominal_atomic_percent": {"Al": 15.93, "Si": 15.93, "La": 8.98, "O": 39.05, "N": 20.11}, "method": "One small cell of this glass, which a learned potential quenched from the melt. r²SCAN in the DFT code relaxed the atoms without spin, in a cell whose volume the potential had set, and HSE06 was run on the result. A gap lies between a cell's highest filled and lowest empty levels at Γ, so tail and defect states count. The formation energy is from the elements' crystals and O₂ and N₂ molecules, with no correction. The quench is many orders of magnitude faster than any real melt's, and the glass has no hydrogen or pores, so a deposited film may be denser or lighter. This composition may crystallise, unmix or lose nitrogen when it is really melted.", "check_against_measurements": "None of these values has been checked against measurements.", "atoms_in_the_cell": {"Al": 13, "La": 7, "N": 16, "O": 32, "Si": 13}, "shows_crystalline_order": false, "formation_energy_ev_per_atom": -2.53, "r2scan_gap_ev": 3.337, "hse06_gap_ev": 4.659, "relaxation": {"converged": true, "steps": 9, "energy_change_ev": -0.153, "largest_force_left_ev_per_angstrom": 0.061}, "structure_from_the_learned_potential": {"cubic_cell_side_angstrom": 10.185, "positions_angstrom": {"Al": [[5.451, 4.427, 5.448], [5.739, 7.504, 1.359], [7.026, 1.858, 5.969], [5.301, 2.095, 3.33], [6.034, 6.583, 8.69], [4.228, 2.006, 7.085], [0.026, 1.228, 7.273], [1.011, 2.337, 1.347], [9.001, 5.789, 4.398], [7.231, 3.959, 8.306], [6.491, 7.003, 5.536], [5.915, 0.116, 0.989], [8.924, 7.223, 7.266]], "La": [[4.838, 3.698, 0.474], [6.518, 9.404, 7.972], [4.093, 8.793, 4.316], [2.297, 4.552, 4.879], [9.343, 2.153, 3.651], [0.149, 8.92, 9.599], [0.316, 8.412, 3.819]], "N": [[5.333, 3.887, 3.623], [9.017, 4.374, 7.909], [6.993, 3.706, 6.383], [4.469, 7.423, 8.283], [3.898, 7.71, 0.902], [9.598, 4.907, 0.443], [6.455, 8.824, 5.238], [9.4, 2.118, 1.078], [10.136, 6.182, 3.07], [2.374, 9.065, 8.911], [6.111, 9.114, 2.438], [7.191, 5.887, 4.282], [4.812, 6.222, 5.752], [7.864, 3.896, 2.464], [8.888, 1.92, 6.176], [7.449, 2.971, 9.855]], "O": [[0.821, 9.879, 6.964], [4.893, 9.768, 9.806], [3.836, 1.213, 3.745], [3.768, 2.952, 8.533], [9.425, 1.01, 8.849], [1.998, 9.846, 4.489], [4.137, 3.297, 5.91], [5.901, 1.353, 7.188], [1.46, 4.527, 8.929], [1.363, 1.098, 2.506], [1.239, 8.333, 1.498], [3.465, 0.45, 6.832], [8.612, 9.878, 3.621], [1.934, 5.803, 1.198], [9.628, 4.294, 5.165], [1.515, 2.327, 4.737], [5.908, 5.788, 1.799], [10.052, 6.686, 8.559], [5.439, 1.705, 1.6], [2.209, 2.474, 0.146], [8.672, 8.814, 7.917], [2.868, 8.19, 6.339], [1.358, 2.304, 7.637], [0.938, 3.757, 2.407], [5.905, 4.891, 8.941], [7.152, 6.789, 7.265], [2.447, 5.688, 6.773], [7.442, 0.252, 0.085], [2.722, 7.184, 3.345], [9.408, 7.062, 5.605], [6.62, 1.197, 4.272], [6.609, 7.587, 9.993]], "Si": [[7.018, 9.619, 3.847], [2.478, 7.273, 1.716], [8.409, 1.531, 9.999], [8.496, 3.656, 0.94], [10.121, 5.099, 8.981], [8.77, 3.657, 6.399], [2.379, 9.511, 7.273], [6.601, 4.904, 3.027], [3.632, 6.773, 6.887], [3.825, 8.483, 9.55], [2.138, 3.059, 8.803], [2.216, 1.148, 3.909], [0.485, 5.252, 1.808]]}}, "structure_relaxed_by_dft": {"cubic_cell_side_angstrom": 10.185, "positions_angstrom": {"Al": [[5.539, 4.479, 5.398], [5.741, 7.519, 1.349], [7.025, 1.85, 5.989], [5.288, 2.11, 3.346], [6.029, 6.571, 8.7], [4.249, 2.011, 7.077], [0.022, 1.189, 7.287], [1.028, 2.41, 1.359], [8.943, 5.764, 4.383], [7.249, 3.937, 8.283], [6.48, 7.016, 5.552], [5.92, 0.119, 1.018], [8.932, 7.191, 7.275]], "La": [[4.924, 3.674, 0.485], [6.587, 9.399, 8.012], [4.079, 8.768, 4.267], [2.461, 4.598, 4.817], [9.356, 2.153, 3.647], [0.177, 8.879, 9.623], [0.283, 8.39, 3.866]], "N": [[5.248, 3.918, 3.554], [9.036, 4.367, 7.881], [7.017, 3.689, 6.372], [4.455, 7.408, 8.307], [3.882, 7.712, 0.932], [9.574, 4.893, 0.416], [6.454, 8.831, 5.242], [9.417, 2.137, 1.054], [9.975, 6.249, 3.005], [2.393, 9.102, 8.924], [6.091, 9.109, 2.456], [7.108, 5.783, 4.348], [4.795, 6.245, 5.746], [7.801, 3.87, 2.423], [8.895, 1.89, 6.181], [7.453, 2.937, 9.824]], "O": [[0.833, 9.857, 6.951], [4.917, 9.748, 9.829], [3.835, 1.202, 3.701], [3.776, 2.956, 8.523], [9.394, 0.952, 8.846], [2.007, 9.844, 4.441], [4.247, 3.296, 5.899], [5.918, 1.336, 7.215], [1.486, 4.529, 8.905], [1.335, 1.161, 2.524], [1.241, 8.389, 1.552], [3.454, 0.483, 6.822], [8.602, 9.898, 3.599], [1.827, 5.873, 1.164], [9.562, 4.243, 5.091], [1.562, 2.347, 4.758], [5.906, 5.81, 1.788], [10.079, 6.667, 8.554], [5.471, 1.716, 1.615], [2.276, 2.573, 0.211], [8.717, 8.786, 7.916], [2.886, 8.213, 6.35], [1.341, 2.232, 7.764], [0.901, 3.827, 2.43], [5.94, 4.879, 8.94], [7.142, 6.808, 7.278], [2.427, 5.715, 6.729], [7.459, 0.237, 0.133], [2.701, 7.093, 3.352], [9.352, 7.013, 5.601], [6.607, 1.217, 4.281], [6.624, 7.568, 9.997]], "Si": [[7.016, 9.631, 3.861], [2.444, 7.288, 1.732], [8.42, 1.504, 10.004], [8.48, 3.647, 0.916], [10.143, 5.08, 8.967], [8.786, 3.628, 6.384], [2.395, 9.531, 7.277], [6.566, 4.897, 3.0], [3.627, 6.789, 6.89], [3.823, 8.486, 9.573], [2.164, 3.058, 8.837], [2.224, 1.159, 3.905], [0.409, 5.297, 1.799]]}}, "run_times": ["a learned potential's quench at 7 K/ps in LAMMPS, 4 melts to a run, 4 runs (397 to 399 atoms): 3,567 to 5,921 s each on 4 vCPUs (AMD EPYC).", "a learned potential's quench of 6 small cells in LAMMPS (81 atoms): 324 s on 4 vCPUs (AMD EPYC).", "r²SCAN relaxation, 6 runs (81 to 83 atoms): 23 to 82 s each on 16 vCPUs (AMD EPYC, Intel Xeon).", "r²SCAN single point, 6 runs (81 to 83 atoms): 6 to 13 s each on 16 vCPUs (AMD EPYC, Intel Xeon).", "HSE06 single point, 6 runs (81 to 83 atoms): 14 to 27 s each on 16 vCPUs (AMD EPYC)."]}